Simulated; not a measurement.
{"series": "Adsorption of the fluorocarbons on fluorinated monoclinic HfO₂(-111), with 18.3 F per nm²", "what_changes": "the carbon frame", "about": "These values are gathered from the members' own records, and the series may have further members that aren't given here. A pair of members is compared in the methods that have both. The methods disagree on it if two put it in opposite orders, each by more than any stated margin, and it's otherwise too close to tell if one is within that margin. Signs are counted likewise. A percentage is null where the mean size is within the margin. Agreement between methods doesn't show that they're right.", "quantities": [{"quantity": "adsorption energy, in eV", "methods_and_checks": ["Plane-wave PAW DFT, with one adsorbate in a periodic slab's cell. A learned potential proposed the poses, r²SCAN+rVV10 relaxed the best, and the other functionals took its lowest structure, which they relaxed again on metals and left as it was elsewhere, so another form may be lower in them. Each value is for the lowest structure found in which the adsorbate stays whole, counted from the clean slab and the free adsorbate, and is negative for binding. A member that reacted in every start, or in effect in its lowest structure, is missing. Reactions weren't searched for and no barrier was calculated, so a member with no remark on a lower product may be only metastable too. Members can also differ in their cell, as each one's coverage shows, and unlike surfaces in their slab's thickness and in how fully they're ended."], "members": [{"member": "CF4", "note": "0.8 per nm²; no bond to the surface; counted from a metastable form of the clean slab; its class is unchecked against measurements", "r²SCAN+rVV10": -0.31, "rev-vdW-DF2": -0.18, "RPBE-D3": -0.08, "HSE06-D3": -0.2, "ωB97M-V": -0.3}, {"member": "C4F6", "note": "0.8 per nm²; F bonded to the surface's Hf at 2.71 Å; counted from a metastable form of the clean slab; its class is unchecked against measurements", "r²SCAN+rVV10": -0.65, "rev-vdW-DF2": -0.4, "RPBE-D3": -0.2, "HSE06-D3": -0.51, "ωB97M-V": -0.65}, {"member": "C4F8", "note": "0.8 per nm²; F partly bonded to the surface's Hf at 2.85 Å; counted from a metastable form of the clean slab; its class is unchecked against measurements", "r²SCAN+rVV10": -0.5, "rev-vdW-DF2": -0.29, "RPBE-D3": -0.13, "HSE06-D3": -0.36, "ωB97M-V": -0.5}], "agreement": {"margin": 0.05, "all methods": {"on_each_member's_sign": {"agree": 3, "disagree": 0}, "on_each_pair's_order": {"agree": 2, "disagree": 0, "too_close_to_tell": 1}}, "rev-vdW-DF2 against r²SCAN+rVV10": {"on_each_member's_sign": {"agree": 3, "disagree": 0}, "on_each_pair's_order": {"agree": 3, "disagree": 0}, "mean_difference": 0.197, "mean_absolute_difference_as_percent_of_the_mean_size": 40.4, "mean_absolute_difference_in_changes_between_members_as_percent_of_their_mean_size": 35.3}, "RPBE-D3 against r²SCAN+rVV10": {"on_each_member's_sign": {"agree": 3, "disagree": 0}, "on_each_pair's_order": {"agree": 2, "disagree": 0, "too_close_to_tell": 1}, "mean_difference": 0.35, "mean_absolute_difference_as_percent_of_the_mean_size": 71.9, "mean_absolute_difference_in_changes_between_members_as_percent_of_their_mean_size": 64.7}, "HSE06-D3 against r²SCAN+rVV10": {"on_each_member's_sign": {"agree": 3, "disagree": 0}, "on_each_pair's_order": {"agree": 3, "disagree": 0}, "mean_difference": 0.13, "mean_absolute_difference_as_percent_of_the_mean_size": 26.7, "mean_absolute_difference_in_changes_between_members_as_percent_of_their_mean_size": 8.8}, "ωB97M-V against r²SCAN+rVV10": {"on_each_member's_sign": {"agree": 3, "disagree": 0}, "on_each_pair's_order": {"agree": 3, "disagree": 0}, "mean_difference": 0.00333, "mean_absolute_difference_as_percent_of_the_mean_size": 0.7, "mean_absolute_difference_in_changes_between_members_as_percent_of_their_mean_size": 2.9}}}]}